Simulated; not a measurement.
{"material": "Cmcm YSi(111) on R-3m NaYS₂(10-14)", "family": "metals on semiconductors and insulators", "design": {"substrate": "NaYS2", "film": "YSi", "fit": 1}, "method": "One abrupt interface between two stoichiometric slabs in vacuum, at 0 K, with the film strained to the substrate. Indices are on the axes of each space group's standard setting. Each crystal was relaxed beforehand in r²SCAN+rVV10 in VASP. The learned potential PET-MAD ranked its faces and endings, and with D3 chose the arrangement, and but for magnetic metals and some other magnets set the film's thinning and inner displacements and each slab's far face, which DFT holds as they are. r²SCAN+rVV10 in our DFT code (PAW, 480 eV, dipole correction) relaxed up to 6 Å on each side of the interface, and the same atoms of each slab alone, for up to three pairs of endings. The values are those of the pair with the highest work of separation less the cost of its two cuts, which is the potential's less what the bare slabs gain in DFT. Band edges are those of the unstrained bulk crystals in HSE06, plus any spin–orbit shift from r²SCAN in VASP, lined up by the atoms' potentials in each slab's middle, and followed to the interface along any field there.", "check_against_measurements": {"summary": "The barriers were compared with published measurements on 249 pairs, whatever face was measured and with a pair's two barriers related by its measured gap, and were 0.45 eV off for electrons and 0.53 for holes (root mean square), with the largest misses on wide gaps. Their differences between two substrates under one metal beat predicting none, though for electrons only narrowly without the gaps of over 5 eV, but those between two metals on one substrate didn't: they were 0.44 eV off against 0.38, though 70% of those measured at 0.2 eV or more had the right sign. The works were compared with those of 62 pairs, mostly from liquid drops on ceramics or glass and then raised by 28% (the median by which the solid metals' calculated surface energies exceed their liquids' measured surface tensions), and were 0.76 J/m² too high on average, most of all on nitrides, SiC and diamond, and their differences were worse than predicting none (1.04 against 0.54 J/m²). The dipole is unchecked. Where two metals' barriers were calculated to differ by 0.65 eV or more, the measured difference was typically a third of that, so a ranking of metals is the calculation's, and may not hold in real contacts. The 25 electron barriers that were calculated at 0.6 eV or less, with 1.5 eV or more for holes, were 0.5 eV too low on average. About a fifth of the library was added after this comparison: most of its magnets, ordered alloys and semimetals, every crystal of over 24 atoms, and those with Pr, Nd or a noble gas. Eleven electron barriers with those metals, seven of them Cr's, were then 0.77 eV off, or 0.43 without Cr on BN, which was 2.2 eV too low. Three more were stopped unfinished.", "properties": {"electron barrier": {"bar": "missed, with an error in a change of substrate of 0.63 eV, against a bar of 0.40 and 1.31 for predicting no change", "least_change_taken_as_resolved": "0.65 eV"}, "hole barrier": {"bar": "missed, with an error in a change of substrate of 0.80 eV, against a bar of 0.40 and 1.71 for predicting no change", "least_change_taken_as_resolved": "0.8 eV"}}, "failed": {"a barrier's change between two metals on one substrate": "an error of 0.44 eV, against a bar of 0.40 and 0.38 for predicting no change", "work of separation": "an error in a change of 1.04 J/m², against a bar of 0.45 and 0.54 for predicting no change"}}, "known_limit": "Against measurements of liquid metals on crystals with a gap, this method's works of separation did worse than predicting no change. They are those of ideal, clean faces, and can be many times the measured ones, above all on diamond, SiC and nitrides. Our DFT code often warns that a k-mesh, which is shifted off Γ, lacks the crystal's symmetry. For 107 bulk crystals with that warning, the HSE06 gaps were within 0.1 eV of VASP's. Its effect on the slabs is untested.", "warnings": ["Nothing tests how far the two crystals would react in time, or whether this interface could be grown. Other faces, endings or oxygen contents can give very different values."], "substrate": {"formula": "NaYS2", "space_group": "R-3m", "lattice_lengths_A": [3.959, 3.959, 19.667], "face": "(10-14)", "cells_in_the_ending": 1, "outer_planes_before_relaxing": "NaYS₂, NaYS₂ at 2.9 Å", "on_the_relaxed_bare_face": "each element's outermost atom lies at a depth of 0.0 Å for S, 0.1 Å for Na and 0.3 Å for Y", "hse06_gap_eV": 3.18, "r2scan_rvv10_gap_without_spin_orbit_coupling_eV": 2.63, "spin_orbit_coupling_included": true, "bare_ionisation_energy_eV": 5.78, "bare_electron_affinity_eV": 2.6}, "film": {"formula": "YSi", "space_group": "Cmcm", "lattice_lengths_A": [4.276, 10.526, 3.837], "face": "(111)", "cells_in_the_ending": 1, "outer_planes_before_relaxing": "YSi, YSi at 0.9 Å, YSi at 2.8 Å", "on_the_relaxed_bare_face": "each element's outermost atom lies at a depth of 0.0 Å for Si and 0.2 Å for Y", "note": "The lattice lengths are the unstrained crystal's, and the bare levels the strained film's.", "bare_work_function_eV": 3.67}, "fit": "5 cells of YSi(111) on 5 of NaYS₂(10-14), with [31-4] along [04-4-1], in 158.2 Å² and 240 atoms; the film is strained by +1.6% and −0.6% in the plane and +0.0% along its normal", "values": {"electron_barrier_eV": 0.42, "hole_barrier_eV": 2.77, "work_of_separation_J_per_m2": 0.73, "shortest_distance_across_A": 2.8, "interface_dipole_eV": 0.65}, "standard_errors": {}, "definitions": {"electron_barrier_eV": "The substrate's conduction edge less the Fermi level.", "hole_barrier_eV": "The Fermi level less the substrate's valence edge.", "work_of_separation_J_per_m2": "The energy to part the interface into two relaxed slabs, with the film still strained.", "shortest_distance_across_A": "The shortest distance between an atom of the substrate and one of the film.", "interface_dipole_eV": "How far joining raises the film's levels against the substrate's, from where a common vacuum level puts them."}, "search": ["the learned potential PET-MAD, with D3's dispersion, relaxed 32 placings, and has a work of separation of 0.85 J/m² for this one", "NaYS₂ ends, before relaxing and in one cell of its face, in NaYS₂, NaYS₂ at 2.9 Å", "YSi ends, before relaxing and in one cell of its face, in YSi, YSi at 0.9 Å, YSi at 2.8 Å"], "other_endings": [], "bonding": "shortest distance across 2.80 Å (Si–S, the film's atom first); contacts within 1.17 times their covalent radii and 0.7 Å of both atoms' shortest: Y–S 7.6 per nm² at 2.81–3.33 Å, Si–Y 2.5 per nm² at 2.91–3.12 Å, Si–Na 1.3 per nm² at 2.93–3.17 Å, Y–Na 2.5 per nm² at 3.31–3.64 Å, Y–Y 3.8 per nm² at 3.39–3.81 Å", "structure": {"cell_A": [[-7.917, 7.992, 0.0], [-11.876, -7.992, 0.0], [0.0, 0.0, 44.8]], "symbols": "S Na Y S S Na Y S S Na Y S S Na Y S S Na Y S S Na Y S S Na Y S S Na Y S S Na Y S S Na Y S S Na Y S S Na Y S S Na Y S S Na Y S S Na Y S S Na Y S S Na Y S S Na Y S S Na Y S S Na Y S S Na Y S S Na Y S S Na Y S S Na Y S S Na Y S S Na Y S S Na Y S S Na Y S S Na Y S S Na Y S S Na Y S S Na Y S S Na Y S S Na Y S S Na Y S Si Y Y Si Si Y Y Si Si Y Y Si Si Y Y Si Si Y Y Si Si Y Y Si Si Y Y Si Si Y Y Si Si Y Y Si Si Y Y Si Si Y Y Si Si Y Y Si Si Y Y Si Si Y Y Si Si Y Y Si Si Y Y Si Si Y Y Si Si Y Y Si Si Y Y Si Si Y Y Si Si Y Y Si Si Y Y Si Si Y Y Si Si Y Y Si Si Y Y Si", "substrate_atoms": 140, "positions_from_the_learned_potential_A": [[-5.94, -1.65, 6.67], [-11.87, 4.25, 6.79], [-11.87, 0.13, 6.95], [-13.86, 2.05, 6.87], [-11.88, 0.29, 9.59], [-5.94, -1.82, 9.59], [-13.86, 2.21, 9.6], [-11.88, 4.09, 9.69], [-13.86, 2.25, 12.36], [-11.88, 0.15, 12.43], [-11.88, 4.14, 12.43], [-5.94, -1.95, 12.5], [-11.88, 4.21, 15.17], [-13.86, 2.11, 15.24], [-5.94, -1.89, 15.24], [-11.88, 0.01, 15.31], [-5.94, -1.82, 17.98], [-11.88, 4.07, 18.05], [-11.88, 0.07, 18.05], [-13.86, 1.97, 18.13], [-11.92, 0.2, 20.84], [-5.97, -1.96, 20.8], [-13.83, 2.17, 20.88], [-11.81, 4.01, 20.93], [-13.78, 2.47, 23.71], [-15.37, 0.11, 23.56], [-8.1, -3.72, 23.64], [-5.9, -2.06, 24.16], [-9.89, 6.35, 6.67], [-7.91, 4.25, 6.79], [-7.92, 0.13, 6.95], [-9.9, 2.05, 6.87], [-7.92, 0.29, 9.59], [-9.9, 6.17, 9.59], [-9.9, 2.21, 9.6], [-7.92, 4.09, 9.69], [-9.9, 2.25, 12.36], [-7.92, 0.15, 12.43], [-7.92, 4.14, 12.43], [-9.9, 6.04, 12.5], [-7.92, 4.21, 15.17], [-9.9, 2.11, 15.24], [-9.9, 6.11, 15.24], [-7.92, 0.01, 15.31], [-9.9, 6.17, 17.98], [-7.92, 4.07, 18.05], [-7.92, 0.07, 18.05], [-9.9, 1.97, 18.13], [-7.97, 0.1, 20.82], [-9.86, 6.09, 20.81], [-9.88, 2.04, 20.85], [-7.91, 4.0, 20.81], [-9.74, 2.2, 23.63], [-11.97, 0.1, 23.61], [-11.64, 4.19, 23.63], [-9.71, 6.1, 23.9], [-17.81, -1.65, 6.67], [-15.83, -3.74, 6.79], [-3.96, 0.13, 6.95], [-5.94, 2.05, 6.87], [-3.96, 0.29, 9.59], [-17.82, -1.82, 9.59], [-5.94, 2.21, 9.6], [-15.84, -3.91, 9.69], [-5.94, 2.25, 12.36], [-3.96, 0.15, 12.43], [-15.83, -3.85, 12.43], [-17.81, -1.95, 12.5], [-15.83, -3.78, 15.17], [-5.94, 2.11, 15.24], [-17.81, -1.89, 15.24], [-3.96, 0.01, 15.31], [-17.81, -1.82, 17.98], [-15.83, -3.92, 18.05], [-3.96, 0.07, 18.05], [-5.94, 1.97, 18.13], [-4.03, 0.08, 20.77], [-17.67, -1.94, 20.84], [-6.0, 2.01, 20.82], [-3.96, 3.84, 21.03], [-6.31, 2.06, 23.54], [-8.27, -0.2, 23.65], [-7.83, 4.26, 23.41], [-17.56, -2.05, 23.8], [-13.85, -1.65, 6.67], [-11.87, -3.74, 6.79], [-11.87, -7.87, 6.95], [-13.86, -5.94, 6.87], [-11.88, -7.7, 9.59], [-13.86, -1.82, 9.59], [-13.86, -5.78, 9.6], [-11.88, -3.91, 9.69], [-13.86, -5.74, 12.36], [-11.88, -7.84, 12.43], [-11.88, -3.85, 12.43], [-13.86, -1.95, 12.5], [-11.88, -3.78, 15.17], [-13.86, -5.88, 15.24], [-13.86, -1.89, 15.24], [-11.88, -7.98, 15.31], [-13.86, -1.82, 17.98], [-11.88, -3.92, 18.05], [-11.88, -7.92, 18.05], [-1.98, 1.97, 18.13], [-11.8, -7.89, 20.8], [-13.81, -2.07, 20.83], [-2.0, 1.93, 20.83], [-11.93, -4.23, 21.11], [-2.17, 1.65, 23.56], [-4.23, -0.11, 23.43], [-4.1, 3.66, 23.76], [-13.82, -2.91, 24.47], [-9.89, -1.65, 6.67], [-7.91, -3.74, 6.79], [-15.83, 0.13, 6.95], [-9.9, -5.94, 6.87], [-15.83, 0.29, 9.59], [-9.9, -1.82, 9.59], [-9.9, -5.78, 9.6], [-7.92, -3.91, 9.69], [-9.9, -5.74, 12.36], [-15.83, 0.15, 12.43], [-7.92, -3.85, 12.43], [-9.9, -1.95, 12.5], [-7.92, -3.78, 15.17], [-9.9, -5.88, 15.24], [-9.9, -1.89, 15.24], [-15.83, 0.01, 15.31], [-9.9, -1.82, 17.98], [-7.92, -3.92, 18.05], [-15.83, 0.07, 18.05], [-9.9, -6.02, 18.13], [-15.73, 0.17, 20.83], [-10.05, -2.0, 20.83], [-9.84, -5.98, 20.86], [-7.95, -3.98, 20.93], [-9.57, -5.97, 23.75], [-19.56, -0.11, 23.52], [-11.96, -4.67, 23.87], [-10.4, -2.27, 23.63], [-1.52, 0.51, 38.13], [-18.31, 0.32, 37.89], [-3.68, -1.54, 37.32], [-8.62, 6.37, 37.26], [-7.08, 7.07, 35.37], [-1.73, 0.54, 35.19], [-9.37, 5.07, 34.61], [-4.03, -1.49, 34.42], [-2.49, -0.72, 32.64], [-7.43, 7.11, 32.46], [-13.48, -5.94, 31.86], [-9.71, 5.09, 31.68], [-8.17, 5.83, 29.85], [-2.81, -0.69, 29.71], [-11.26, -7.37, 29.14], [-13.81, -5.91, 28.95], [-3.57, -2.02, 27.21], [-8.54, 5.83, 26.81], [-2.48, 0.86, 26.25], [-11.5, -7.38, 26.34], [-15.77, -1.09, 38.13], [-12.76, -1.28, 37.89], [-6.06, 4.85, 37.32], [-14.96, -3.22, 37.26], [-13.42, -2.52, 35.37], [-15.98, -1.05, 35.19], [-3.83, 3.47, 34.61], [-6.4, 4.9, 34.42], [-16.74, -2.31, 32.64], [-13.76, -2.48, 32.46], [-15.86, 0.45, 31.86], [-4.17, 3.49, 31.68], [-14.5, -3.75, 29.9], [-17.08, -2.32, 29.68], [-13.64, -0.98, 29.1], [-16.21, 0.47, 28.94], [-5.96, 4.31, 27.05], [-14.74, -3.66, 27.0], [-16.88, -0.85, 26.31], [-13.9, -0.72, 26.2], [-10.23, -2.68, 38.13], [-7.22, -2.88, 37.89], [-12.39, -4.74, 37.32], [-9.41, -4.82, 37.26], [-7.87, -4.11, 35.37], [-10.44, -2.65, 35.19], [-10.16, -6.12, 34.61], [-12.73, -4.69, 34.42], [-11.2, -3.91, 32.64], [-8.22, -4.08, 32.46], [-10.31, -1.15, 31.86], [-10.5, -6.1, 31.68], [-8.98, -5.35, 29.89], [-11.54, -3.88, 29.69], [-8.08, -2.57, 29.19], [-10.65, -1.1, 28.94], [-12.2, -5.18, 27.06], [-9.31, -5.35, 26.88], [-11.32, -2.28, 26.26], [-8.39, -2.7, 26.45], [-12.61, 3.71, 38.13], [-9.6, 3.52, 37.89], [-14.77, 1.65, 37.32], [-11.79, 1.58, 37.26], [-10.25, 2.28, 35.37], [-12.81, 3.74, 35.19], [-12.53, 0.27, 34.61], [-15.11, 1.7, 34.42], [-13.57, 2.48, 32.64], [-10.6, 2.32, 32.46], [-4.77, -2.75, 31.86], [-12.88, 0.29, 31.68], [-11.34, 1.05, 29.91], [-13.91, 2.51, 29.75], [-10.45, 3.81, 29.17], [-5.1, -2.7, 28.97], [-14.7, 1.27, 27.24], [-11.69, 1.1, 27.04], [-13.74, 4.0, 26.38], [-10.81, 3.8, 26.39], [-7.07, 2.11, 38.13], [-4.05, 1.92, 37.89], [-9.22, 0.06, 37.32], [-6.25, -0.02, 37.26], [-4.71, 0.68, 35.37], [-7.27, 2.14, 35.19], [-6.99, -1.33, 34.61], [-9.57, 0.11, 34.42], [-8.03, 0.88, 32.64], [-5.05, 0.72, 32.46], [-7.15, 3.65, 31.86], [-7.34, -1.31, 31.68], [-5.8, -0.54, 29.87], [-8.37, 0.89, 29.68], [-4.91, 2.2, 29.18], [-7.49, 3.64, 28.92], [-9.07, -0.4, 27.04], [-6.09, -0.58, 26.84], [-8.14, 2.33, 26.28], [-4.94, 2.26, 26.36]], "relaxed_positions_A": [[-5.94, -1.65, 6.67], [-11.87, 4.25, 6.79], [-11.87, 0.13, 6.95], [-13.86, 2.05, 6.87], [-11.88, 0.29, 9.59], [-5.94, -1.82, 9.59], [-13.86, 2.21, 9.6], [-11.88, 4.09, 9.69], [-13.86, 2.25, 12.36], [-11.88, 0.15, 12.43], [-11.88, 4.14, 12.43], [-5.94, -1.95, 12.5], [-11.88, 4.21, 15.17], [-13.86, 2.11, 15.24], [-5.94, -1.89, 15.24], [-11.88, 0.01, 15.31], [-5.94, -1.82, 17.98], [-11.88, 4.07, 18.05], [-11.88, 0.07, 18.05], [-13.86, 1.97, 18.13], [-11.91, 0.2, 20.82], [-5.96, -1.96, 20.84], [-13.83, 2.17, 20.91], [-11.81, 4.01, 20.92], [-13.77, 2.45, 23.68], [-15.38, 0.07, 23.56], [-8.09, -3.75, 23.63], [-5.89, -2.07, 24.15], [-9.89, 6.35, 6.67], [-7.91, 4.25, 6.79], [-7.92, 0.13, 6.95], [-9.9, 2.05, 6.87], [-7.92, 0.29, 9.59], [-9.9, 6.17, 9.59], [-9.9, 2.21, 9.6], [-7.92, 4.09, 9.69], [-9.9, 2.25, 12.36], [-7.92, 0.15, 12.43], [-7.92, 4.14, 12.43], [-9.9, 6.04, 12.5], [-7.92, 4.21, 15.17], [-9.9, 2.11, 15.24], [-9.9, 6.11, 15.24], [-7.92, 0.01, 15.31], [-9.9, 6.17, 17.98], [-7.92, 4.07, 18.05], [-7.92, 0.07, 18.05], [-9.9, 1.97, 18.13], [-7.96, 0.11, 20.79], [-9.87, 6.1, 20.84], [-9.88, 2.06, 20.88], [-7.9, 4.0, 20.82], [-9.75, 2.19, 23.61], [-11.9, 0.1, 23.62], [-11.64, 4.21, 23.65], [-9.72, 6.12, 23.85], [-17.81, -1.65, 6.67], [-15.83, -3.74, 6.79], [-3.96, 0.13, 6.95], [-5.94, 2.05, 6.87], [-3.96, 0.29, 9.59], [-17.82, -1.82, 9.59], [-5.94, 2.21, 9.6], [-15.84, -3.91, 9.69], [-5.94, 2.25, 12.36], [-3.96, 0.15, 12.43], [-15.83, -3.85, 12.43], [-17.81, -1.95, 12.5], [-15.83, -3.78, 15.17], [-5.94, 2.11, 15.24], [-17.81, -1.89, 15.24], [-3.96, 0.01, 15.31], [-17.81, -1.82, 17.98], [-15.83, -3.92, 18.05], [-3.96, 0.07, 18.05], [-5.94, 1.97, 18.13], [-4.03, 0.09, 20.75], [-17.67, -1.94, 20.85], [-5.99, 2.02, 20.84], [-3.96, 3.85, 21.01], [-6.29, 2.07, 23.53], [-8.24, -0.2, 23.67], [-7.84, 4.29, 23.45], [-17.54, -2.03, 23.76], [-13.85, -1.65, 6.67], [-11.87, -3.74, 6.79], [-11.87, -7.87, 6.95], [-13.86, -5.94, 6.87], [-11.88, -7.7, 9.59], [-13.86, -1.82, 9.59], [-13.86, -5.78, 9.6], [-11.88, -3.91, 9.69], [-13.86, -5.74, 12.36], [-11.88, -7.84, 12.43], [-11.88, -3.85, 12.43], [-13.86, -1.95, 12.5], [-11.88, -3.78, 15.17], [-13.86, -5.88, 15.24], [-13.86, -1.89, 15.24], [-11.88, -7.98, 15.31], [-13.86, -1.82, 17.98], [-11.88, -3.92, 18.05], [-11.88, -7.92, 18.05], [-1.98, 1.97, 18.13], [-11.81, -7.88, 20.77], [-13.8, -2.08, 20.91], [-1.99, 1.95, 20.87], [-11.92, -4.23, 21.12], [-2.18, 1.66, 23.57], [-4.25, -0.09, 23.45], [-4.09, 3.69, 23.75], [-13.83, -2.85, 24.39], [-9.89, -1.65, 6.67], [-7.91, -3.74, 6.79], [-15.83, 0.13, 6.95], [-9.9, -5.94, 6.87], [-15.83, 0.29, 9.59], [-9.9, -1.82, 9.59], [-9.9, -5.78, 9.6], [-7.92, -3.91, 9.69], [-9.9, -5.74, 12.36], [-15.83, 0.15, 12.43], [-7.92, -3.85, 12.43], [-9.9, -1.95, 12.5], [-7.92, -3.78, 15.17], [-9.9, -5.88, 15.24], [-9.9, -1.89, 15.24], [-15.83, 0.01, 15.31], [-9.9, -1.82, 17.98], [-7.92, -3.92, 18.05], [-15.83, 0.07, 18.05], [-9.9, -6.02, 18.13], [-15.73, 0.17, 20.8], [-10.05, -2.0, 20.86], [-9.85, -5.95, 20.89], [-7.94, -3.97, 20.91], [-9.56, -5.99, 23.67], [-19.54, -0.11, 23.5], [-11.96, -4.7, 23.98], [-10.37, -2.28, 23.64], [-1.58, 0.51, 38.17], [-18.36, 0.32, 37.93], [-3.74, -1.54, 37.36], [-8.68, 6.37, 37.3], [-7.14, 7.08, 35.4], [-1.79, 0.55, 35.23], [-9.42, 5.07, 34.64], [-4.08, -1.49, 34.46], [-2.54, -0.71, 32.68], [-7.49, 7.11, 32.5], [-13.54, -5.94, 31.89], [-9.77, 5.09, 31.71], [-8.2, 5.83, 29.88], [-2.84, -0.7, 29.73], [-11.3, -7.38, 29.16], [-13.85, -5.94, 28.98], [-3.57, -2.06, 27.23], [-8.55, 5.82, 26.87], [-2.46, 0.84, 26.28], [-11.47, -7.33, 26.32], [-15.83, -1.08, 38.17], [-12.82, -1.28, 37.93], [-6.11, 4.85, 37.36], [-15.01, -3.22, 37.3], [-13.47, -2.51, 35.4], [-16.04, -1.05, 35.23], [-3.88, 3.47, 34.64], [-6.46, 4.9, 34.46], [-16.8, -2.31, 32.68], [-13.82, -2.48, 32.5], [-15.91, 0.45, 31.89], [-4.23, 3.49, 31.71], [-14.54, -3.76, 29.92], [-17.12, -2.32, 29.71], [-13.66, -1.0, 29.13], [-16.23, 0.45, 28.96], [-5.95, 4.32, 27.04], [-14.72, -3.68, 27.01], [-16.91, -0.9, 26.33], [-13.88, -0.74, 26.23], [-10.29, -2.68, 38.17], [-7.28, -2.88, 37.93], [-12.45, -4.74, 37.36], [-9.47, -4.82, 37.3], [-7.93, -4.11, 35.4], [-10.5, -2.65, 35.23], [-10.22, -6.12, 34.64], [-12.79, -4.69, 34.46], [-11.25, -3.91, 32.68], [-8.28, -4.07, 32.5], [-10.37, -1.15, 31.89], [-10.56, -6.1, 31.71], [-9.02, -5.36, 29.92], [-11.58, -3.9, 29.74], [-8.11, -2.59, 29.2], [-10.69, -1.14, 28.97], [-12.2, -5.15, 27.06], [-9.31, -5.37, 26.91], [-11.31, -2.3, 26.29], [-8.38, -2.71, 26.46], [-12.66, 3.71, 38.17], [-9.65, 3.52, 37.93], [-14.82, 1.66, 37.36], [-11.85, 1.58, 37.3], [-10.31, 2.28, 35.4], [-12.87, 3.74, 35.23], [-12.59, 0.27, 34.64], [-15.17, 1.71, 34.46], [-13.63, 2.48, 32.68], [-10.65, 2.32, 32.5], [-4.83, -2.74, 31.89], [-12.93, 0.29, 31.71], [-11.38, 1.03, 29.94], [-13.96, 2.5, 29.78], [-10.48, 3.78, 29.2], [-5.13, -2.73, 28.99], [-14.7, 1.24, 27.22], [-11.69, 1.07, 27.06], [-13.72, 3.98, 26.42], [-10.77, 3.78, 26.4], [-7.12, 2.11, 38.17], [-4.11, 1.92, 37.93], [-9.28, 0.06, 37.36], [-6.3, -0.02, 37.3], [-4.76, 0.68, 35.4], [-7.33, 2.14, 35.23], [-7.05, -1.33, 34.64], [-9.62, 0.11, 34.46], [-8.09, 0.88, 32.68], [-5.11, 0.72, 32.5], [-7.2, 3.65, 31.89], [-7.39, -1.31, 31.71], [-5.83, -0.55, 29.89], [-8.4, 0.86, 29.7], [-4.93, 2.2, 29.17], [-7.52, 3.62, 28.94], [-9.08, -0.41, 27.02], [-6.1, -0.62, 26.89], [-8.13, 2.32, 26.29], [-4.93, 2.27, 26.35]], "largest_force_eV_per_A": 0.031}, "run_times": ["structure search with the learned potential PET-MAD and D3 (240 atoms): 272 s on 16 vCPUs (Intel Xeon).", "r²SCAN+rVV10 potentials and edges of a bulk crystal in our DFT code (4 atoms): 6 s on 16 vCPUs (AMD EPYC).", "HSE06 band edges of a bulk crystal in our DFT code (4 atoms): 6 s on 16 vCPUs (AMD EPYC).", "r²SCAN+rVV10 relaxation of a slab in our DFT code, 3 runs (100 to 240 atoms): 61 to 625 s each on 16 vCPUs (AMD EPYC).", "r²SCAN+rVV10 single point of a slab in our DFT code (240 atoms): 169 s on 60 vCPUs (AMD EPYC).", "r²SCAN+rVV10 single point of a slab in our DFT code, 2 runs (100 to 140 atoms): 88 to 151 s each on 16 vCPUs (AMD EPYC, Intel Xeon)."]}